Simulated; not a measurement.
{"material": "P6₃/mmc InGaO₃(11-20) on Ia-3 Mg₃P₂(100)", "family": "junctions of semiconductors and insulators", "design": {"substrate": "Mg3P2", "film": "InGaO3", "fit": 1}, "method": "One abrupt interface between two stoichiometric slabs in vacuum, at 0 K, with the film strained to the substrate. Indices are on the axes of each space group's standard setting. Each crystal was relaxed beforehand in r²SCAN+rVV10 in VASP. The learned potential PET-MAD ranked its faces and endings, and with D3 chose the arrangement, and but for magnetic metals and some other magnets set the film's thinning and inner displacements and each slab's far face, which DFT holds as they are. r²SCAN+rVV10 in our DFT code (PAW, 480 eV, dipole correction) relaxed up to 6 Å on each side of the interface, and the same atoms of each slab alone, for up to three pairs of endings. The values are those of the pair with the highest work of separation less the cost of its two cuts, which is the potential's less what the bare slabs gain in DFT. Band edges are those of the unstrained bulk crystals in HSE06, plus any spin–orbit shift from r²SCAN in VASP, lined up by the atoms' potentials in each slab's middle, and followed to the interface along any field there.", "check_against_measurements": {"summary": "The valence offsets were compared with published measurements on 103 pairs, whatever face was measured, and the conduction offsets on 40, many of them derived from measured gaps. They were 0.91 and 0.93 eV off (root mean square). Half of the valence offsets were within 0.38 eV, but 19 missed by over 1 eV, and the worst by 3.9 eV. Sorted afterwards, those with a face that is said to be made neutral by a partly filled plane, or with a warning of a field, did no better than predicting no change, and those with a gap of over 6 eV were about 1.2 eV off. The work and the dipole are unchecked. About a fifth of the library was added after this comparison: most of its magnets, ordered alloys and semimetals, every crystal of over 24 atoms, and those with Pr, Nd or a noble gas.", "properties": {"valence offset": {"bar": "missed, with a mean error in a change of 0.92 eV, against a bar of 0.35 and 1.76 for predicting no change", "least_change_taken_as_resolved": "0.95 eV"}, "conduction offset": {"bar": "missed, with a mean error in a change of 0.70 eV, against a bar of 0.35 and 1.42 for predicting no change", "least_change_taken_as_resolved": "0.95 eV"}}}, "warnings": ["Only those faces of Mg₃P₂ that have small cells were tried, so it may have one of lower energy.", "Nothing tests how far the two crystals would react in time, or whether this interface could be grown. Other faces, endings or oxygen contents can give very different values."], "caution": "Some of these results are doubtful; see the notes after them.", "substrate": {"formula": "Mg3P2", "space_group": "Ia-3", "lattice_lengths_A": [11.969, 11.969, 11.969], "face": "(100)", "cells_in_the_ending": 1, "outer_planes_before_relaxing": "Mg, P₄ at 1.6 Å, Mg₇ at 2.8 Å (the cut goes through a plane of Mg₈, and leaves it partly filled, with Mg)", "on_the_relaxed_bare_face": "each element's outermost atom lies at a depth of 0.0 Å for Mg and 0.8 Å for P", "hse06_gap_eV": 2.23, "r2scan_rvv10_gap_without_spin_orbit_coupling_eV": 1.91, "spin_orbit_coupling_included": false, "bare_ionisation_energy_eV": 5.73, "bare_electron_affinity_eV": 3.49}, "film": {"formula": "InGaO3", "space_group": "P6_3/mmc", "lattice_lengths_A": [3.322, 3.322, 12.027], "face": "(11-20)", "cells_in_the_ending": 1, "outer_planes_before_relaxing": "In₂Ga₂O₆, In₂Ga₂O₆ at 1.7 Å", "on_the_relaxed_bare_face": "each element's outermost atom lies at a depth of 0.0 Å for O, 0.2 Å for In and 0.3 Å for Ga", "note": "The lattice lengths are the unstrained crystal's, and the bare levels the strained film's.", "hse06_gap_eV": 3.3, "r2scan_rvv10_gap_without_spin_orbit_coupling_eV": 2.19, "spin_orbit_coupling_included": true, "bare_ionisation_energy_eV": 7.22, "bare_electron_affinity_eV": 3.92}, "fit": "2 cells of InGaO₃(11-20) on 1 of Mg₃P₂(100), with [0001] along [001], in 143.2 Å² and 380 atoms; the film is strained by +4.0% and −0.5% in the plane and −1.4% along its normal", "values": {"valence_offset_eV": -2.59, "conduction_offset_eV": -1.53, "work_of_separation_J_per_m2": 1.95, "shortest_distance_across_A": 1.91, "interface_dipole_eV": -1.1, "alignment": "staggered (type II), with the lower conduction edge in InGaO₃ and the higher valence edge in Mg₃P₂"}, "standard_errors": {}, "definitions": {"valence_offset_eV": "The film's valence edge less the substrate's.", "conduction_offset_eV": "The film's conduction edge less the substrate's.", "work_of_separation_J_per_m2": "The energy to part the interface into two relaxed slabs, with the film still strained.", "shortest_distance_across_A": "The shortest distance between an atom of the substrate and one of the film.", "interface_dipole_eV": "How far joining raises the film's levels against the substrate's, from where a common vacuum level puts them."}, "search": ["the learned potential PET-MAD, with D3's dispersion, relaxed 64 placings of 2 pairs of endings, and has a work of separation of 2.04 J/m² for this one", "Mg₃P₂ ends, before relaxing and in one cell of its face, in Mg, P₄ at 1.6 Å, Mg₇ at 2.8 Å (the cut goes through a plane of Mg₈, and leaves it partly filled, with Mg)", "InGaO₃ ends, before relaxing and in one cell of its face, in In₂Ga₂O₆, In₂Ga₂O₆ at 1.7 Å"], "other_endings": ["in the same DFT with Mg₃P₂ ending in Mg₂, P₄ at 1.6 Å, Mg₆ at 2.8 Å (the cut goes through a plane of Mg₈, and leaves it partly filled, with Mg₂), which ranks 0.27 J/m² behind: valence offset −3.00 eV, conduction offset −1.93 eV, dipole −0.20 eV and work of separation 1.69 J/m², with a bare ionisation energy of 4.42 eV for Mg₃P₂ and O–Mg nearest across (its joined cell's furthest atom, of Mg, moved 3.23 Å; less sure, for a field in a slab, charge in r²SCAN's own bands, a rearranged joined cell, a rearranged bare slab and the start of a reaction or of mixing)"], "bonding": "shortest distance across 1.91 Å (O–Mg, the film's atom first); contacts within 1.17 times their covalent radii and 0.7 Å of both atoms' shortest: O–Mg 8.4 per nm² at 1.91–2.32 Å, Ga–P 1.4 per nm² at 2.23–2.29 Å, In–P 1.4 per nm² at 2.33–2.50 Å", "structure": {"cell_A": [[11.968, 0.0, 0.0], [0.0, 11.968, 0.0], [0.0, 0.0, 56.0]], "symbols": "Mg P P P P Mg Mg Mg Mg Mg Mg Mg Mg Mg Mg Mg P P P P P P P P Mg Mg Mg Mg Mg Mg Mg Mg Mg Mg Mg Mg P P P P P P P P Mg Mg Mg Mg Mg Mg Mg Mg Mg Mg Mg Mg P P P P P P P P Mg Mg Mg Mg Mg Mg Mg Mg Mg Mg Mg Mg P P P P P P P P Mg Mg Mg Mg Mg Mg Mg Mg Mg Mg Mg Mg P P P P P P P P Mg Mg Mg Mg Mg Mg Mg Mg Mg Mg Mg Mg P P P P P P P P Mg Mg Mg Mg Mg Mg Mg Mg Mg Mg Mg Mg P P P P P P P P Mg Mg Mg Mg Mg Mg Mg Mg Mg Mg Mg P P P P Mg In In Ga Ga O O O O O O In In Ga Ga O O O O O O In In Ga Ga O O O O O O In In Ga Ga O O O O O O In In Ga Ga O O O O O O In In Ga Ga O O O O O O In In Ga Ga O O O O O O In In Ga Ga O O O O O O In In Ga Ga O O O O O O In In Ga Ga O O O O O O In In Ga Ga O O O O O O In In Ga Ga O O O O O O In In Ga Ga O O O O O O In In Ga Ga O O O O O O In In Ga Ga O O O O O O In In Ga Ga O O O O O O In In Ga Ga O O O O O O In In Ga Ga O O O O O O In In Ga Ga O O O O O O In In Ga Ga O O O O O O In In Ga Ga O O O O O O In In Ga Ga O O O O O O", "substrate_atoms": 160, "positions_from_the_learned_potential_A": [[1.86, 1.65, 6.67], [5.6, 8.8, 7.49], [0.47, 3.21, 7.7], [3.03, 0.06, 7.98], [9.02, 6.01, 8.17], [1.65, 10.45, 9.3], [10.52, 4.23, 8.89], [7.5, 7.92, 8.69], [4.38, 1.59, 9.37], [1.7, 4.5, 9.36], [4.5, 7.61, 9.23], [8.96, 11.96, 10.24], [7.69, 4.77, 9.82], [1.21, 1.52, 9.52], [10.26, 7.27, 9.86], [4.98, 10.55, 9.01], [8.84, 9.24, 10.65], [9.14, 2.76, 10.63], [2.97, 2.94, 10.9], [3.02, 9.05, 10.79], [6.16, 0.34, 10.6], [0.04, 5.72, 10.8], [11.81, 11.64, 10.63], [5.93, 6.21, 10.82], [10.77, 1.43, 12.11], [4.61, 4.53, 12.05], [7.15, 10.53, 12.09], [1.4, 7.46, 11.99], [4.36, 1.27, 12.37], [1.68, 10.64, 12.34], [7.7, 7.42, 12.24], [10.22, 4.53, 12.27], [4.54, 7.71, 12.41], [7.48, 1.85, 12.33], [10.49, 10.14, 12.36], [1.43, 4.29, 12.49], [2.99, 5.98, 13.48], [8.98, 0.0, 13.48], [11.69, 2.99, 13.77], [0.28, 8.98, 13.77], [6.27, 8.98, 13.77], [5.7, 2.99, 13.77], [8.98, 5.98, 14.05], [2.99, 0.0, 14.05], [7.42, 4.23, 15.13], [4.55, 10.22, 15.13], [1.44, 1.75, 15.13], [10.53, 7.73, 15.13], [7.73, 10.61, 15.2], [10.22, 1.36, 15.2], [4.23, 4.62, 15.2], [1.75, 7.34, 15.2], [1.36, 10.53, 15.52], [7.34, 7.42, 15.52], [4.62, 1.44, 15.52], [10.61, 4.55, 15.52], [2.99, 2.99, 16.76], [2.99, 8.98, 16.76], [8.98, 8.98, 16.76], [8.98, 2.99, 16.76], [0.0, 6.27, 16.76], [5.98, 11.69, 16.76], [5.98, 5.7, 16.76], [0.0, 0.28, 16.76], [4.62, 7.42, 18.0], [10.61, 10.53, 18.0], [1.36, 4.55, 18.0], [7.34, 1.44, 18.0], [10.22, 7.34, 18.31], [7.73, 4.62, 18.31], [1.75, 1.36, 18.31], [4.23, 10.61, 18.31], [10.53, 1.75, 18.39], [1.44, 7.73, 18.39], [4.55, 4.23, 18.39], [7.42, 10.22, 18.39], [8.98, 0.0, 19.47], [2.99, 5.98, 19.47], [5.7, 8.98, 19.75], [6.27, 2.99, 19.75], [0.28, 2.99, 19.75], [11.69, 8.98, 19.75], [2.99, 0.0, 20.03], [8.98, 5.98, 20.03], [1.44, 10.22, 21.11], [10.53, 4.23, 21.11], [7.42, 7.73, 21.11], [4.55, 1.75, 21.11], [4.23, 7.34, 21.19], [10.22, 10.61, 21.19], [1.75, 4.62, 21.19], [7.73, 1.36, 21.19], [7.34, 4.55, 21.5], [1.36, 1.44, 21.5], [10.61, 7.42, 21.5], [4.62, 10.53, 21.5], [8.98, 8.98, 22.74], [8.98, 2.99, 22.74], [2.99, 2.99, 22.74], [2.99, 8.98, 22.74], [5.98, 0.28, 22.74], [0.0, 5.7, 22.74], [0.0, 11.69, 22.74], [5.98, 6.27, 22.74], [10.61, 1.44, 23.98], [4.62, 4.55, 23.98], [7.34, 10.53, 23.98], [1.36, 7.42, 23.98], [4.23, 1.36, 24.3], [1.75, 10.61, 24.3], [7.73, 7.34, 24.3], [10.22, 4.62, 24.3], [4.55, 7.73, 24.37], [7.42, 1.75, 24.37], [10.53, 10.22, 24.37], [1.44, 4.23, 24.37], [2.99, 5.98, 25.45], [8.98, 0.0, 25.45], [11.69, 2.99, 25.73], [0.28, 8.98, 25.73], [6.27, 8.98, 25.73], [5.7, 2.99, 25.73], [8.98, 5.98, 26.02], [2.99, 0.0, 26.02], [7.36, 4.32, 27.12], [4.51, 10.2, 27.04], [1.48, 1.73, 27.09], [10.58, 7.64, 27.14], [7.69, 10.57, 27.26], [10.22, 1.38, 27.25], [4.23, 4.67, 27.43], [1.75, 7.34, 27.14], [1.29, 10.61, 27.41], [7.38, 7.49, 27.42], [4.68, 1.42, 27.53], [10.55, 4.47, 27.43], [3.41, 2.95, 29.24], [2.87, 9.14, 28.67], [8.98, 8.88, 28.67], [8.91, 3.05, 28.78], [0.12, 5.94, 28.63], [5.86, 11.52, 28.69], [6.01, 5.98, 28.74], [0.12, 0.42, 28.66], [4.53, 7.7, 29.73], [10.58, 10.69, 29.45], [1.33, 4.28, 30.32], [7.2, 1.27, 29.78], [10.19, 6.77, 30.15], [7.73, 4.79, 30.14], [3.83, 11.15, 30.09], [10.02, 2.33, 31.01], [1.25, 7.77, 30.1], [5.14, 5.45, 31.46], [8.74, 9.45, 31.22], [9.03, 11.95, 31.03], [2.88, 6.38, 31.2], [5.38, 3.01, 30.41], [11.23, 8.83, 30.95], [0.91, 0.77, 31.05], [0.03, 8.88, 49.11], [6.01, 8.91, 49.11], [2.7, 10.53, 49.04], [8.68, 1.27, 49.04], [2.32, 8.71, 49.21], [8.31, 9.07, 49.21], [0.82, 10.84, 49.33], [10.57, 1.27, 49.27], [6.8, 0.96, 49.32], [4.59, 10.53, 49.27], [11.57, 11.88, 47.76], [5.58, 11.89, 47.76], [2.69, 1.8, 47.63], [8.67, 10.0, 47.63], [2.78, 11.84, 47.64], [8.76, 11.93, 47.64], [0.71, 1.73, 47.45], [10.64, 9.92, 47.71], [6.7, 10.07, 47.45], [4.66, 1.88, 47.71], [11.58, 8.87, 45.98], [5.59, 8.91, 45.97], [2.65, 10.87, 45.97], [8.63, 0.93, 45.97], [2.73, 8.9, 46.03], [8.71, 8.88, 46.03], [0.7, 10.84, 46.03], [10.59, 0.91, 45.98], [6.68, 0.97, 46.03], [4.6, 10.88, 45.98], [11.63, 11.89, 44.37], [5.65, 11.89, 44.37], [2.66, 1.94, 44.37], [8.64, 9.86, 44.37], [2.66, 11.94, 44.37], [8.64, 11.83, 44.37], [0.7, 1.92, 44.37], [10.6, 9.89, 44.37], [6.68, 9.92, 44.37], [4.61, 1.89, 44.37], [11.63, 8.89, 42.73], [5.65, 8.89, 42.73], [2.66, 10.91, 42.74], [8.64, 0.89, 42.73], [2.66, 8.95, 42.74], [8.64, 8.84, 42.73], [0.7, 10.89, 42.74], [10.6, 0.91, 42.73], [6.68, 0.94, 42.73], [4.61, 10.86, 42.73], [11.63, 11.89, 41.1], [5.65, 11.89, 41.1], [2.66, 1.94, 41.1], [8.64, 9.86, 41.1], [2.66, 11.94, 41.1], [8.64, 11.83, 41.1], [0.7, 1.92, 41.1], [10.6, 9.89, 41.1], [6.68, 9.92, 41.1], [4.61, 1.89, 41.1], [11.63, 8.89, 39.46], [5.65, 8.89, 39.46], [2.66, 10.91, 39.46], [8.64, 0.89, 39.46], [2.66, 8.95, 39.46], [8.64, 8.84, 39.46], [0.7, 10.89, 39.46], [10.6, 0.91, 39.46], [6.68, 0.94, 39.46], [4.61, 10.86, 39.46], [11.63, 11.89, 37.82], [5.65, 11.89, 37.82], [2.66, 1.94, 37.82], [8.64, 9.86, 37.82], [2.66, 11.94, 37.82], [8.64, 11.83, 37.82], [0.7, 1.92, 37.82], [10.6, 9.89, 37.82], [6.68, 9.92, 37.82], [4.61, 1.89, 37.82], [11.6, 8.9, 36.23], [5.68, 8.89, 36.16], [2.63, 10.92, 36.21], [8.63, 0.92, 36.23], [2.65, 8.99, 36.24], [8.6, 8.83, 36.15], [0.67, 10.9, 36.11], [10.55, 0.97, 36.27], [6.7, 0.93, 36.19], [4.61, 10.86, 36.17], [11.38, 11.91, 34.62], [5.6, 11.92, 34.64], [2.62, 2.03, 34.65], [8.6, 9.79, 34.49], [2.8, 0.08, 34.6], [8.84, 11.86, 34.55], [0.58, 1.8, 34.65], [10.59, 9.87, 34.51], [6.65, 9.99, 34.47], [4.55, 1.94, 34.64], [0.11, 3.23, 33.16], [5.4, 2.77, 32.91], [2.29, 11.24, 33.03], [8.32, 0.84, 32.97], [2.28, 3.22, 33.23], [9.02, 2.62, 32.89], [0.43, 11.56, 32.8], [0.03, 2.64, 31.19], [6.47, 0.89, 33.03], [2.73, 11.96, 31.43], [0.03, 2.89, 49.11], [6.01, 2.92, 49.11], [2.7, 4.55, 49.04], [8.68, 7.25, 49.04], [2.32, 2.73, 49.21], [8.31, 3.09, 49.21], [0.82, 4.86, 49.33], [10.57, 7.25, 49.27], [6.8, 6.94, 49.32], [4.59, 4.55, 49.27], [11.57, 5.9, 47.76], [5.58, 5.9, 47.76], [2.69, 7.78, 47.63], [8.67, 4.02, 47.63], [2.78, 5.85, 47.64], [8.76, 5.95, 47.64], [0.71, 7.71, 47.45], [10.64, 3.93, 47.71], [6.7, 4.09, 47.45], [4.66, 7.87, 47.71], [11.58, 2.89, 45.98], [5.59, 2.93, 45.97], [2.65, 4.89, 45.97], [8.63, 6.92, 45.97], [2.73, 2.92, 46.03], [8.71, 2.9, 46.03], [0.7, 4.85, 46.03], [10.59, 6.9, 45.98], [6.68, 6.95, 46.03], [4.6, 4.9, 45.98], [11.63, 5.9, 44.37], [5.65, 5.9, 44.37], [2.66, 7.92, 44.37], [8.64, 3.88, 44.37], [2.66, 5.96, 44.37], [8.64, 5.84, 44.37], [0.7, 7.9, 44.37], [10.6, 3.9, 44.37], [6.68, 3.93, 44.37], [4.61, 7.87, 44.37], [11.63, 2.91, 42.73], [5.65, 2.91, 42.73], [2.66, 4.93, 42.74], [8.64, 6.87, 42.73], [2.66, 2.97, 42.74], [8.64, 2.85, 42.73], [0.7, 4.91, 42.74], [10.6, 6.9, 42.73], [6.68, 6.93, 42.73], [4.61, 4.88, 42.73], [11.63, 5.9, 41.1], [5.65, 5.9, 41.1], [2.66, 7.92, 41.1], [8.64, 3.88, 41.1], [2.66, 5.96, 41.1], [8.64, 5.84, 41.1], [0.7, 7.9, 41.1], [10.6, 3.9, 41.1], [6.68, 3.93, 41.1], [4.61, 7.87, 41.1], [11.63, 2.91, 39.46], [5.65, 2.91, 39.46], [2.66, 4.93, 39.46], [8.64, 6.87, 39.46], [2.66, 2.97, 39.46], [8.64, 2.85, 39.46], [0.7, 4.91, 39.46], [10.6, 6.9, 39.46], [6.68, 6.93, 39.46], [4.61, 4.88, 39.46], [11.63, 5.9, 37.82], [5.65, 5.9, 37.82], [2.66, 7.92, 37.82], [8.64, 3.88, 37.82], [2.66, 5.96, 37.82], [8.64, 5.84, 37.82], [0.7, 7.9, 37.82], [10.6, 3.9, 37.82], [6.68, 3.93, 37.82], [4.61, 7.87, 37.82], [11.62, 2.92, 36.26], [5.73, 2.94, 36.19], [2.66, 4.95, 36.25], [8.63, 6.85, 36.15], [2.59, 3.01, 36.25], [8.63, 2.87, 36.15], [0.69, 4.89, 36.21], [10.57, 6.91, 36.17], [6.68, 6.88, 36.08], [4.64, 4.86, 36.2], [11.67, 5.94, 34.62], [5.57, 5.86, 34.54], [2.68, 8.03, 34.6], [8.7, 3.79, 34.42], [2.64, 6.09, 34.73], [8.75, 5.86, 34.4], [0.65, 7.87, 34.6], [10.65, 3.96, 34.58], [6.76, 3.84, 34.38], [4.61, 7.95, 34.47], [0.15, 9.22, 33.07], [5.59, 8.8, 32.68], [2.59, 5.12, 33.09], [8.23, 6.72, 32.81], [2.33, 9.44, 33.34], [8.43, 8.59, 32.96], [0.55, 5.25, 32.86], [8.87, 5.91, 31.28], [6.39, 6.6, 32.64], [4.49, 4.71, 33.18]], "relaxed_positions_A": [[1.86, 1.65, 6.67], [5.6, 8.8, 7.49], [0.47, 3.21, 7.7], [3.03, 0.06, 7.98], [9.02, 6.01, 8.17], [1.65, 10.45, 9.3], [10.52, 4.23, 8.89], [7.5, 7.92, 8.69], [4.38, 1.59, 9.37], [1.7, 4.5, 9.36], [4.5, 7.61, 9.23], [8.96, 11.96, 10.24], [7.69, 4.77, 9.82], [1.21, 1.52, 9.52], [10.26, 7.27, 9.86], [4.98, 10.55, 9.01], [8.84, 9.24, 10.65], [9.14, 2.76, 10.63], [2.97, 2.94, 10.9], [3.02, 9.05, 10.79], [6.16, 0.34, 10.6], [0.04, 5.72, 10.8], [11.81, 11.64, 10.63], [5.93, 6.21, 10.82], [10.77, 1.43, 12.11], [4.61, 4.53, 12.05], [7.15, 10.53, 12.09], [1.4, 7.46, 11.99], [4.36, 1.27, 12.37], [1.68, 10.64, 12.34], [7.7, 7.42, 12.24], [10.22, 4.53, 12.27], [4.54, 7.71, 12.41], [7.48, 1.85, 12.33], [10.49, 10.14, 12.36], [1.43, 4.29, 12.49], [2.99, 5.98, 13.48], [8.98, 0.0, 13.48], [11.69, 2.99, 13.77], [0.28, 8.98, 13.77], [6.27, 8.98, 13.77], [5.7, 2.99, 13.77], [8.98, 5.98, 14.05], [2.99, 0.0, 14.05], [7.42, 4.23, 15.13], [4.55, 10.22, 15.13], [1.44, 1.75, 15.13], [10.53, 7.73, 15.13], [7.73, 10.61, 15.2], [10.22, 1.36, 15.2], [4.23, 4.62, 15.2], [1.75, 7.34, 15.2], [1.36, 10.53, 15.52], [7.34, 7.42, 15.52], [4.62, 1.44, 15.52], [10.61, 4.55, 15.52], [2.99, 2.99, 16.76], [2.99, 8.98, 16.76], [8.98, 8.98, 16.76], [8.98, 2.99, 16.76], [0.0, 6.27, 16.76], [5.98, 11.69, 16.76], [5.98, 5.7, 16.76], [0.0, 0.28, 16.76], [4.62, 7.42, 18.0], [10.61, 10.53, 18.0], [1.36, 4.55, 18.0], [7.34, 1.44, 18.0], [10.22, 7.34, 18.31], [7.73, 4.62, 18.31], [1.75, 1.36, 18.31], [4.23, 10.61, 18.31], [10.53, 1.75, 18.39], [1.44, 7.73, 18.39], [4.55, 4.23, 18.39], [7.42, 10.22, 18.39], [8.98, 0.0, 19.47], [2.99, 5.98, 19.47], [5.7, 8.98, 19.75], [6.27, 2.99, 19.75], [0.28, 2.99, 19.75], [11.69, 8.98, 19.75], [2.99, 0.0, 20.03], [8.98, 5.98, 20.03], [1.44, 10.22, 21.11], [10.53, 4.23, 21.11], [7.42, 7.73, 21.11], [4.55, 1.75, 21.11], [4.23, 7.34, 21.19], [10.22, 10.61, 21.19], [1.75, 4.62, 21.19], [7.73, 1.36, 21.19], [7.34, 4.55, 21.5], [1.36, 1.44, 21.5], [10.61, 7.42, 21.5], [4.62, 10.53, 21.5], [8.98, 8.98, 22.74], [8.98, 2.99, 22.74], [2.99, 2.99, 22.74], [2.99, 8.98, 22.74], [5.98, 0.28, 22.74], [0.0, 5.7, 22.74], [0.0, 11.69, 22.74], [5.98, 6.27, 22.74], [10.61, 1.44, 23.98], [4.62, 4.55, 23.98], [7.34, 10.53, 23.98], [1.36, 7.42, 23.98], [4.23, 1.36, 24.3], [1.75, 10.61, 24.3], [7.73, 7.34, 24.3], [10.22, 4.62, 24.3], [4.55, 7.73, 24.37], [7.42, 1.75, 24.37], [10.53, 10.22, 24.37], [1.44, 4.23, 24.37], [2.99, 5.98, 25.45], [8.98, 0.0, 25.45], [11.69, 2.99, 25.73], [0.28, 8.98, 25.73], [6.27, 8.98, 25.73], [5.7, 2.99, 25.73], [8.98, 5.98, 26.02], [2.99, 0.0, 26.02], [7.36, 4.33, 27.11], [4.52, 10.2, 27.05], [1.45, 1.7, 27.03], [10.58, 7.65, 27.13], [7.7, 10.56, 27.24], [10.2, 1.38, 27.25], [4.23, 4.67, 27.41], [1.77, 7.35, 27.14], [1.29, 10.61, 27.4], [7.37, 7.49, 27.42], [4.69, 1.41, 27.51], [10.56, 4.48, 27.43], [3.47, 2.93, 29.28], [2.85, 9.16, 28.71], [8.97, 8.87, 28.7], [8.92, 3.07, 28.78], [0.13, 5.95, 28.65], [5.88, 11.53, 28.7], [6.0, 5.99, 28.75], [0.12, 0.42, 28.68], [4.49, 7.68, 29.71], [10.59, 10.67, 29.47], [1.39, 4.28, 30.29], [7.23, 1.28, 29.78], [10.16, 6.73, 30.15], [7.68, 4.76, 30.17], [3.83, 11.21, 30.08], [10.05, 2.33, 30.99], [1.22, 7.77, 30.1], [5.13, 5.46, 31.48], [8.7, 9.45, 31.24], [9.04, 11.95, 31.06], [2.87, 6.42, 31.25], [5.44, 3.03, 30.46], [11.18, 8.79, 30.99], [0.94, 0.78, 31.06], [0.03, 8.87, 49.14], [6.01, 8.9, 49.14], [2.7, 10.52, 49.07], [8.69, 1.26, 49.07], [2.33, 8.7, 49.24], [8.31, 9.06, 49.24], [0.82, 10.84, 49.36], [10.58, 1.26, 49.3], [6.81, 0.95, 49.36], [4.59, 10.52, 49.3], [11.57, 11.88, 47.79], [5.59, 11.88, 47.79], [2.69, 1.79, 47.66], [8.67, 9.99, 47.66], [2.78, 11.83, 47.67], [8.77, 11.92, 47.67], [0.72, 1.72, 47.48], [10.64, 9.91, 47.75], [6.7, 10.06, 47.48], [4.66, 1.87, 47.74], [11.58, 8.86, 46.01], [5.6, 8.9, 46.01], [2.65, 10.86, 46.0], [8.64, 0.92, 46.0], [2.73, 8.89, 46.06], [8.71, 8.88, 46.06], [0.7, 10.83, 46.06], [10.59, 0.91, 46.01], [6.69, 0.96, 46.07], [4.6, 10.88, 46.01], [11.64, 11.88, 44.4], [5.65, 11.88, 44.4], [2.66, 1.93, 44.4], [8.64, 9.86, 44.4], [2.66, 11.93, 44.4], [8.64, 11.82, 44.4], [0.7, 1.91, 44.4], [10.6, 9.88, 44.4], [6.69, 9.91, 44.4], [4.62, 1.88, 44.4], [11.64, 8.89, 42.77], [5.65, 8.89, 42.77], [2.66, 10.91, 42.77], [8.64, 0.88, 42.77], [2.66, 8.94, 42.77], [8.64, 8.83, 42.77], [0.7, 10.88, 42.77], [10.6, 0.9, 42.77], [6.69, 0.93, 42.77], [4.62, 10.86, 42.77], [11.64, 11.88, 41.13], [5.65, 11.88, 41.13], [2.66, 1.93, 41.13], [8.64, 9.86, 41.13], [2.66, 11.93, 41.13], [8.64, 11.82, 41.13], [0.7, 1.91, 41.13], [10.6, 9.88, 41.13], [6.69, 9.91, 41.13], [4.62, 1.88, 41.13], [11.64, 8.89, 39.49], [5.65, 8.89, 39.49], [2.66, 10.91, 39.49], [8.64, 0.88, 39.49], [2.66, 8.94, 39.49], [8.64, 8.83, 39.49], [0.7, 10.88, 39.49], [10.6, 0.9, 39.49], [6.69, 0.93, 39.49], [4.62, 10.86, 39.49], [11.64, 11.88, 37.86], [5.65, 11.88, 37.86], [2.66, 1.93, 37.86], [8.64, 9.86, 37.86], [2.66, 11.93, 37.86], [8.64, 11.82, 37.86], [0.7, 1.91, 37.86], [10.6, 9.88, 37.86], [6.69, 9.91, 37.86], [4.62, 1.88, 37.86], [11.61, 8.9, 36.24], [5.68, 8.89, 36.17], [2.63, 10.92, 36.23], [8.64, 0.92, 36.25], [2.65, 8.98, 36.29], [8.61, 8.82, 36.2], [0.67, 10.9, 36.15], [10.56, 0.97, 36.32], [6.71, 0.92, 36.24], [4.6, 10.86, 36.21], [11.36, 11.91, 34.64], [5.61, 11.91, 34.67], [2.61, 2.03, 34.67], [8.62, 9.78, 34.52], [2.79, 0.08, 34.65], [8.87, 11.87, 34.59], [0.58, 1.79, 34.67], [10.59, 9.86, 34.55], [6.67, 10.0, 34.54], [4.55, 1.94, 34.68], [0.11, 3.23, 33.17], [5.41, 2.76, 32.94], [2.3, 11.24, 33.05], [8.35, 0.85, 32.99], [2.28, 3.22, 33.29], [9.06, 2.62, 32.94], [0.43, 11.54, 32.84], [0.05, 2.63, 31.21], [6.51, 0.91, 33.11], [2.75, 11.97, 31.47], [0.03, 2.88, 49.14], [6.01, 2.91, 49.14], [2.7, 4.54, 49.07], [8.69, 7.24, 49.07], [2.33, 2.72, 49.24], [8.31, 3.08, 49.24], [0.82, 4.85, 49.36], [10.58, 7.24, 49.3], [6.81, 6.93, 49.36], [4.59, 4.54, 49.3], [11.57, 5.89, 47.79], [5.59, 5.89, 47.79], [2.69, 7.77, 47.66], [8.67, 4.01, 47.66], [2.78, 5.84, 47.67], [8.77, 5.94, 47.67], [0.72, 7.7, 47.48], [10.64, 3.92, 47.75], [6.7, 4.08, 47.48], [4.66, 7.86, 47.74], [11.58, 2.88, 46.01], [5.6, 2.92, 46.01], [2.65, 4.88, 46.0], [8.64, 6.91, 46.0], [2.73, 2.91, 46.06], [8.71, 2.89, 46.06], [0.7, 4.84, 46.06], [10.59, 6.89, 46.01], [6.69, 6.95, 46.07], [4.6, 4.89, 46.01], [11.64, 5.89, 44.4], [5.65, 5.89, 44.4], [2.66, 7.91, 44.4], [8.64, 3.87, 44.4], [2.66, 5.95, 44.4], [8.64, 5.84, 44.4], [0.7, 7.89, 44.4], [10.6, 3.9, 44.4], [6.69, 3.93, 44.4], [4.62, 7.86, 44.4], [11.64, 2.9, 42.77], [5.65, 2.9, 42.77], [2.66, 4.92, 42.77], [8.64, 6.86, 42.77], [2.66, 2.96, 42.77], [8.64, 2.84, 42.77], [0.7, 4.9, 42.77], [10.6, 6.89, 42.77], [6.69, 6.92, 42.77], [4.62, 4.87, 42.77], [11.64, 5.89, 41.13], [5.65, 5.89, 41.13], [2.66, 7.91, 41.13], [8.64, 3.87, 41.13], [2.66, 5.95, 41.13], [8.64, 5.84, 41.13], [0.7, 7.89, 41.13], [10.6, 3.9, 41.13], [6.69, 3.93, 41.13], [4.62, 7.86, 41.13], [11.64, 2.9, 39.49], [5.65, 2.9, 39.49], [2.66, 4.92, 39.49], [8.64, 6.86, 39.49], [2.66, 2.96, 39.49], [8.64, 2.84, 39.49], [0.7, 4.9, 39.49], [10.6, 6.89, 39.49], [6.69, 6.92, 39.49], [4.62, 4.87, 39.49], [11.64, 5.89, 37.86], [5.65, 5.89, 37.86], [2.66, 7.91, 37.86], [8.64, 3.87, 37.86], [2.66, 5.95, 37.86], [8.64, 5.84, 37.86], [0.7, 7.89, 37.86], [10.6, 3.9, 37.86], [6.69, 3.93, 37.86], [4.62, 7.86, 37.86], [11.62, 2.92, 36.27], [5.74, 2.93, 36.2], [2.67, 4.94, 36.27], [8.63, 6.84, 36.16], [2.59, 3.0, 36.29], [8.63, 2.87, 36.19], [0.7, 4.89, 36.25], [10.57, 6.91, 36.22], [6.69, 6.87, 36.13], [4.64, 4.85, 36.25], [11.65, 5.94, 34.65], [5.57, 5.86, 34.56], [2.68, 8.02, 34.63], [8.72, 3.79, 34.44], [2.66, 6.08, 34.77], [8.76, 5.87, 34.44], [0.66, 7.87, 34.65], [10.65, 3.97, 34.63], [6.78, 3.84, 34.43], [4.62, 7.94, 34.52], [0.16, 9.21, 33.08], [5.59, 8.8, 32.7], [2.59, 5.12, 33.11], [8.24, 6.71, 32.83], [2.33, 9.44, 33.4], [8.42, 8.58, 33.0], [0.55, 5.25, 32.91], [8.84, 5.88, 31.31], [6.39, 6.6, 32.68], [4.49, 4.7, 33.21]], "largest_force_eV_per_A": 0.014}, "notes_on_the_results": {"warnings": ["The slab of Mg₃P₂ carries a field, by which its levels are put 0.25 eV higher at the interface than in its middle. The values are less sure for that.", "Mg₃P₂'s bare levels, and so the dipole, are those of its partly filled plane, and may be far from a real surface's. So may the line-up, where the crystals hardly bond.", "The slab of InGaO₃ carries a field, by which its levels are put 0.19 eV lower at the interface than in its middle. The values are less sure for that.", "The joined cell has rearranged, moving an atom of Mg in Mg₃P₂ by 4.0 Å and an atom of O in InGaO₃ by 2.8 Å, and another search could end elsewhere.", "The crystals have begun to react or mix, and the values include that. These atoms have lost at least half of their shortest bonds to their own crystal, and are bonded to the other: 1 Mg of Mg₃P₂ (from P to O), 1 O of InGaO₃ (from Ga to Mg) and 2 O of InGaO₃ (from In to Mg).", "Alone, the slab of Mg₃P₂ has rearranged, moving an atom of Mg by 2.1 Å. Its bare levels are that slab's, and the work is measured against it."]}, "run_times": ["structure search with the learned potential PET-MAD and D3 (380 atoms): 2,786 s on 16 vCPUs (AMD EPYC).", "r²SCAN+rVV10 potentials and edges of a bulk crystal in our DFT code, 2 runs (10 to 40 atoms): 6 to 16 s each on 16 vCPUs (AMD EPYC, Intel Xeon).", "HSE06 band edges of a bulk crystal in our DFT code, 2 runs (10 to 40 atoms): 8 to 53 s each on 16 vCPUs (AMD EPYC, Intel Xeon).", "r²SCAN+rVV10 relaxation of a slab in our DFT code, 5 runs (160 to 380 atoms): 166 to 2,579 s each on 16 vCPUs (AMD EPYC, Intel Xeon).", "r²SCAN+rVV10 single point of a slab in our DFT code, 5 runs (160 to 380 atoms): 89 to 1,177 s each on 16 vCPUs (AMD EPYC, Intel Xeon)."]}